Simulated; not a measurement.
{"formula": "CuV2F12", "space_group": "P-1", "property": "band gap", "method": {"name": "HSE06, without phonons or spin–orbit coupling", "program": "dft", "known_error": "In our tests on 44 magnetic insulators of 3d metals, HSE06 missed the measured gap, mostly an edge of absorption, by 0.7 eV on average, and was usually too wide."}, "notes": ["HSE06's band edges were sought on its k-mesh, at points where the ground state's bands lie at or near their edges, and where its own levels pointed to a narrower gap. So a place that symmetry doesn't fix is usually taken from those bands, and is only rough.", "Excitations within a partly filled d shell can absorb light far below this gap.", "Coordinates of k are in the reciprocal axes of the conventional cell.", "The remaining notes are on the crystal's structure and ground state.", "r²SCAN+rVV10 can choose the wrong magnetic order, or give one to a crystal that really has none."], "caution": "The crystal's structure or ground state is in some doubt; see the notes after the results.", "structure": {"cell": {"a": 4.825, "b": 5.131, "c": 8.432, "alpha": 75.56, "beta": 87.9, "gamma": 62.92}, "sites": [["Cu", "1a", 0, 0, 0], ["V", "2i", 0.2285, 0.5108, 0.7321], ["F", "2i", 0.1705, 0.2662, 0.2781], ["F", "2i", 0.1937, 0.2551, 0.9312], ["F", "2i", 0.2068, 0.2691, 0.6307], ["F", "2i", 0.2576, 0.7393, 0.8708], ["F", "2i", 0.2849, 0.741, 0.5632], ["F", "2i", 0.3601, 0.7124, 0.2124]], "relaxed_in": "r²SCAN+rVV10", "starting_structure": "a guess, made by putting other elements into another crystal's structure, and relaxing or resizing it with learned potentials"}, "values": {"band_gap_eV": 3.49, "gap_type": "direct", "valence_top_at": "near k = (−0.42, 0.21, 0.35)", "conduction_bottom_at": "near k = (−0.42, 0.21, 0.35)", "least_direct_gap_eV": 3.49, "sizes_of_the_largest_moments_within_atomic_spheres_μB": {"Cu": 0.83}}, "ground_state": {"method": "r²SCAN+rVV10", "program": "dft", "energy_above_hull_meV_per_atom": 0, "band_gap_eV": 1.1, "magnetic_order": "ferromagnetic", "kind_of_order_is_decided_in_this_method": false}, "notes_on_the_results": {"notes": ["Both edges belong to the minority spin.", "The valence bands are as high at the zone-boundary point k = (0.5, 0, −0.5), to within 0.01 eV.", "The remaining notes are on the crystal's structure and ground state.", "The magnetic order is undecided, since the lowest states are too close to rank with confidence."]}, "run_times": {"this_property": ["HSE06 single point with band energies (15 atoms, 48 k-points, bands at 7 k-points, spin-polarised): 55 s on 16 vCPUs (AMD EPYC)."]}}